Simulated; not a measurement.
{"formula": "CaLaP", "space_group": "I4/mmm", "property": "magnetic ground state among collinear orders", "method": {"name": "r²SCAN+rVV10", "program": "dft", "known_error": "On metals with no moment on V to Ni or in an f shell in our tests, it told rightly whether a magnet has a net moment or is an antiferromagnet in 4 of 7, gave moments to 7 of 18 that have no magnetic order, and made weak magnets' moments several times too large. Its competing phases and elements may have used any of our builds. Put on one zero, their energies agreed within 0.13 meV per atom in nine of ten, but about one magnetic run in fifty ended in another state."}, "notes": ["The moments are spins alone, and a site's is that within a sphere whose radius is about 0.4 of its atom's shortest bond."], "caution": "Some of these results are doubtful; see the notes after them.", "values": {"magnetic_order": "antiferromagnetic", "kind_of_order_is_decided_in_this_method": true, "net_moment_μB_per_formula_unit": 0.0, "site_moments_μB": {"La": [0.15, -0.15]}, "list_of_orders": [{"order": "weak moments", "energy_meV_per_magnetic_atom": -25}, {"order": "no moments", "energy_meV_per_magnetic_atom": 0}]}, "structure": {"cell": {"a": 4.39, "c": 16.294}, "sites": [["Ca", "4c", 0, 0.5, 0], ["La", "4e", 0, 0, 0.1808], ["P", "4e", 0, 0, 0.3709]], "relaxed_in": "r²SCAN+rVV10", "starting_structure": "a guess, made by putting other elements into a structure that a learned potential had relaxed, and scaling its cell"}, "ground_state": {"method": "r²SCAN+rVV10", "program": "dft", "energy_above_hull_meV_per_atom": 100}, "notes_on_the_results": {"notes": ["By their coarse meshes of k-points, the list's energies can be several meV off.", "Spins are parallel out to 4.39 Å, and opposed in all of the La–La pairs at 5.89 Å and in none at 6.21 Å. The spins form (001) layers 2.3 to 5.9 Å apart, two up and two down. Only some starts reach its moments, and DFT often gives such a metal moments that the real one lacks, so this one's may not be real.", "This is the lowest state found from eight collinear starts. The list's distances and energies, per La, are from rougher runs with fewer k-points, on the structure relaxed from parallel spins. With the two compared states relaxed and with the full k-points, this state lies 26 meV per La below the state without moments."]}}